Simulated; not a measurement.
{"formula": "Fr2CdSn", "space_group": "Cmcm", "property": "electric field gradients and quadrupole couplings", "method": {"name": "r²SCAN", "program": "dft", "known_error": "In our tests on 74 crystals, 83 quadrupole couplings of various elements lay typically 10% from the measured ones, and within 25% four times in five, though small ones can be far off."}, "notes": ["The gradients are for atoms at rest. Vzz is the tensor's principal value of largest size.", "Spin–orbit coupling is left out, which can move the gradients at and beside Sn. In our tests it moved some heavy elements' by next to nothing, and Bi's in Bi₂Se₃ by over half.", "We haven't compared a gradient at Fr with measurement, so the known error doesn't cover it.", "The remaining notes are on the crystal's structure and ground state.", "Rough estimates, from structures that learned potentials relaxed, put some other structures of this formula higher, and DFT didn't calculate them.", "Nearly all the compounds of Fr from which the hull is built are copies of like elements' compounds, so a missing competing phase is likelier than usual."], "caution": "Some of these results are doubtful; see the notes after them.", "values": {"sites": {"Fr": {"Vzz_1e21_V_per_m2": -10.3, "asymmetry": 0.11}, "Cd": {"Vzz_1e21_V_per_m2": -24.8, "asymmetry": 0.3, "Vzz_axis": "towards a neighbouring Sn"}, "Sn": {"Vzz_1e21_V_per_m2": -3.61, "asymmetry": 0.96}}}, "structure": {"cell": {"a": 12.312, "b": 8.844, "c": 7.181}, "sites": [["Fr", "8g", 0.1685, 0.3497, 0.25], ["Cd", "4a", 0, 0, 0], ["Sn", "4c", 0, 0.7608, 0.25]], "relaxed_in": "r²SCAN", "starting_structure": "a guess, made by putting other elements into another crystal's structure, with its cell estimated from like compounds, by learned potentials and a fit to DFT's volumes"}, "ground_state": {"method": "r²SCAN", "program": "dft", "energy_above_hull_meV_per_atom": 0, "magnetic_order": "none"}, "notes_on_the_results": {"notes": ["Where the asymmetry is near 1, Vzz's sign and axis say little.", "The remaining notes are on the crystal's structure and ground state.", "In r²SCAN, a gap as narrow as this crystal's is often half the real one, or less."]}, "run_times": {"this_property": ["r²SCAN single point with electric field gradients (8 atoms, 96 k-points): 25 s on 4 vCPUs (Intel Xeon)."]}}